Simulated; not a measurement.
{"series": "Thermal ALD on Rh(111) from Rh(MeCp)(chd)", "what_changes": "the co-reactant", "about": "These values are gathered from the members' own records, and the series may have further members that aren't given here. A pair of members is compared in the methods that have both. The methods disagree on it if two put it in opposite orders, each by more than any stated margin, and it's otherwise too close to tell if one is within that margin. Signs are counted likewise. A percentage is null where the mean size is within the margin. Agreement between methods doesn't show that they're right.", "quantities": [{"quantity": "the lowest temperature at which the film grows, limited or not, in K", "methods_and_checks": ["Our own mean-field simulations of thermal ALD on one face of the film, every 25 °C from 50 to 650 °C, with rate constants from plane-wave DFT: rev-vdW-DF2's structures and vibrations, and each functional's single points. Doses are 10 Pa of the precursor for 2 s and 100 Pa of each co-reactant for 10 s. optB88-vdW is close kin to rev-vdW-DF2, and RPBE has no dispersion, which can give a molecule a false barrier to landing. The model has only the film's own surface and buries free carbon only where a quantity says so, so it can miss the decomposition that ends a real window. It assumes that by-products never return, so that an uphill cycle can run, that a dose of Si or B limits itself, and that just one layer of a compound film can react in a cycle, and mixes freely. It also assumes that H and a co-reactant's own species don't crowd the precursor's, though in DFT's layers they do. Many windows rest on that, so a note gives rev-vdW-DF2's value with shared crowding where it differs. Each cycle has its own list of steps, whose choice can change a carbon-bearing precursor's growth hundreds of times, and decide whether there is any. A full layer can jam, since a step's products need their whole size in it, which can give a false lack of growth. Growth can be very sensitive to those sizes: making one residue 7% smaller cut one cycle's a hundredfold, and giving fragments that differ only in H their own sizes, in place of one, moved some onsets by over 200 K, in several functionals alike. Growth counts as the film's where it's near its composition, the precursor doesn't go on depositing with its residues, and no one foreign solid stays favoured, with over one atom a nm² of its foreign elements on the face, through all the doses (in unlimited growth, the precursor's) of the last cycle, or of most of the last ones where they swing. One usually is after some dose, so a real film may be impure. Growth doesn't count as self-limited where a longer dose of the precursor, or of a co-reactant with Al or Zn, was found to raise the deposit steeply, to several layers. All four functionals put every checked deposition from a halide, a carbonyl or RuO4 too far uphill, by about half of its enthalpy's mean size, so a lack of growth, or etching, may be false even where they agree. This model missed our pass mark against published processes (70% of each outcome right, and temperatures within 50 K, better than guessing their median and 75% in order). So did an earlier version, whose cases guided its changes. It ran at its own doses, on flat faces, and is fitted to no case, but wasn't built blind to any. Growth counted, self-limited or not, at any temperature that the paper tried, unless one foreign solid stayed favoured. The figures are rev-vdW-DF2's. Its new cases are too few for a pass. Of 6 processes that grew the metal, it grew it in 3, but all of those are just old cases with one more dose. In 6 that grew an oxide or a nitride, it grew no metal, but nothing else either. For 7 precursors, its temperatures of decomposition were a mean 219 K from the published ones (42% of the absolute temperature; +162 K with its sign), or 120 K (23%; +40 K) if their carbon can become graphite, against 85 K for guessing their median. Many of the published ones are only upper bounds, and one is disputed. On the old cases, which are no test of the changes, it grew the metal in 19 of the 24 that did (RPBE in 4, and rev-vdW-DF2 in 2 if every adsorbate crowds every other), and wrongly in 3 of the 11 that didn't. It was off by 78 K (16%; +58 K) in 18 lowest reported temperatures of growth, against 47 K for guessing, and by 267 K (50%; +255 K) in 8 of decomposition, or 126 K (24%; +37 K) with graphite, against 86 K. Temperatures outside 50 to 650 °C count as those ends, and without graphite 9 of the 15 precursors didn't decompose below 650 °C. Most of the processes that grew the metal burn the ligands of Ru, Rh or Ir, and none confirms the model's growth from a chloride, or of a silicide or an aluminide. The model also missed our pass mark on published processes for Co, Cu, Ni, Pt, W and four nitrides, with no silicide or aluminide among them. They were listed beforehand, but the model was then changed after runs on closely related cycles, and a few weren't calculated. In rev-vdW-DF2 it grew the metal in 13 of 15 that did (7 if every adsorbate crowds every other, and 4 in RPBE), though two of those were only a Cu precursor's own decomposition. The count stayed at 13 until more of nitrogen's steps were added, which made it 14, but that came after these results had been seen, so the gain is no test. It grew the metal in just 2 of 12 more that had been set aside as poorer tests. It grew a conducting nitride in 2 of 10 that did, and only from 450 °C. Of 28 that gave an oxide, another nitride or nothing, it wrongly grew the conductor in 11 (4 with that crowding), and nothing in 14. With O₂ or O₃ as the only co-reactant, all 12 processes of Co, Cu, Ni and W really gave oxides, but it gave the metal in 7. It was off by a mean 122 K (23% of the absolute temperature; +89 K with its sign) in 11 lowest reported temperatures of growth, most of all on the nitrides, against 79 K for guessing their median. In 11 temperatures of decomposition, many only bounds and none on Cu or Ni, it was off by 264 K (51%; +264 K), or 135 K (26%; +84 K) with graphite, against 66 K. Those figures count as 650 °C the 2 that didn't grow below that, and the 7 that didn't decompose (1 with graphite)."], "members": [{"member": "(CH3)2NNH2", "note": "None up to 923 K in rev-vdW-DF2, r²SCAN+rVV10, optB88-vdW and RPBE. With shared crowding, 798 K. The cycles already deposit from 723 K in rev-vdW-DF2 (solid C), 798 K in r²SCAN+rVV10 (solid C) and 673 K in optB88-vdW (solid C), and only the favouring of that solid keeps this from counting. How much of it would form wasn't calculated. The precursor's carbon has no sink in the model's main runs, so any that stays shuts the face, and limits the growth by assumption. A lack of deposition by the precursor alone, or a window's upper end, is therefore no sign that it's stable. In the other limit, if its carbon can also become graphite with no barrier, which may be too easy, the precursor alone first goes on depositing at 375 °C in rev-vdW-DF2. Only bare C atoms and chains become graphite, so any other fragments can jam the face, and delay that by over 100 K."}, {"member": "(CH3)3CNH2", "note": "None up to 923 K in rev-vdW-DF2, r²SCAN+rVV10, optB88-vdW and RPBE. The cycles already deposit from 848 K in optB88-vdW (solid C), and only the favouring of that solid keeps this from counting. How much of it would form wasn't calculated. The precursor's carbon has no sink in the model's main runs, so any that stays shuts the face, and limits the growth by assumption. A lack of deposition by the precursor alone, or a window's upper end, is therefore no sign that it's stable. In the other limit, if its carbon can also become graphite with no barrier, which may be too easy, the precursor alone first goes on depositing at 375 °C in rev-vdW-DF2. Only bare C atoms and chains become graphite, so any other fragments can jam the face, and delay that by over 100 K."}, {"member": "CH3CH(CH3)OH", "note": "None up to 923 K in rev-vdW-DF2, r²SCAN+rVV10, optB88-vdW and RPBE. The cycles already deposit from 898 K in rev-vdW-DF2 (solid C) and 848 K in optB88-vdW (solid C), and only the favouring of that solid keeps this from counting. How much of it would form wasn't calculated. The precursor's carbon has no sink in the model's main runs, so any that stays shuts the face, and limits the growth by assumption. A lack of deposition by the precursor alone, or a window's upper end, is therefore no sign that it's stable. In the other limit, if its carbon can also become graphite with no barrier, which may be too easy, the precursor alone first goes on depositing at 375 °C in rev-vdW-DF2. Only bare C atoms and chains become graphite, so any other fragments can jam the face, and delay that by over 100 K."}, {"member": "CH3CH2I and then H2", "note": "None up to 923 K in RPBE. With shared crowding, 673 K. The cycles already deposit from 598 K in rev-vdW-DF2 (solid C) and 598 K in optB88-vdW (solid C), and only the favouring of that solid keeps this from counting. How much of it would form wasn't calculated. At 400 °C rev-vdW-DF2 favours solid C after Rh(MeCp)(chd), by 1.04 eV an atom; and C after CH3CH2I, by 0.95 eV an atom. The model keeps such atoms on top, for another dose to remove, so a real film may be less pure, or that solid. The precursor's carbon has no sink in the model's main runs, so any that stays shuts the face, and limits the growth by assumption. A lack of deposition by the precursor alone, or a window's upper end, is therefore no sign that it's stable. In the other limit, if its carbon can also become graphite with no barrier, which may be too easy, the precursor alone first goes on depositing at 375 °C in rev-vdW-DF2. Only bare C atoms and chains become graphite, so any other fragments can jam the face, and delay that by over 100 K.", "rev-vdW-DF2": 648.0, "r²SCAN+rVV10": 598.0, "optB88-vdW": 648.0}, {"member": "CH3CH2OH", "note": "None up to 923 K in rev-vdW-DF2, r²SCAN+rVV10, optB88-vdW and RPBE. The cycles already deposit from 898 K in rev-vdW-DF2 (solid C) and 823 K in optB88-vdW (solid C), and only the favouring of that solid keeps this from counting. How much of it would form wasn't calculated. The precursor's carbon has no sink in the model's main runs, so any that stays shuts the face, and limits the growth by assumption. A lack of deposition by the precursor alone, or a window's upper end, is therefore no sign that it's stable. In the other limit, if its carbon can also become graphite with no barrier, which may be too easy, the precursor alone first goes on depositing at 375 °C in rev-vdW-DF2. Only bare C atoms and chains become graphite, so any other fragments can jam the face, and delay that by over 100 K."}, {"member": "CH3OH", "note": "None up to 923 K in rev-vdW-DF2, r²SCAN+rVV10, optB88-vdW and RPBE. The cycles already deposit from 898 K in rev-vdW-DF2 (solid C) and 823 K in optB88-vdW (solid C), and only the favouring of that solid keeps this from counting. How much of it would form wasn't calculated. The precursor's carbon has no sink in the model's main runs, so any that stays shuts the face, and limits the growth by assumption. A lack of deposition by the precursor alone, or a window's upper end, is therefore no sign that it's stable. In the other limit, if its carbon can also become graphite with no barrier, which may be too easy, the precursor alone first goes on depositing at 375 °C in rev-vdW-DF2. Only bare C atoms and chains become graphite, so any other fragments can jam the face, and delay that by over 100 K."}, {"member": "H2", "note": "None up to 923 K in RPBE. With shared crowding, 673 K. The cycles already deposit from 573 K in rev-vdW-DF2 (solid C) and 598 K in optB88-vdW (solid C), and only the favouring of that solid keeps this from counting. How much of it would form wasn't calculated. At 400 °C rev-vdW-DF2 favours solid C after Rh(MeCp)(chd), by 1.04 eV an atom. The model keeps such atoms on top, for another dose to remove, so a real film may be less pure, or that solid. The precursor's carbon has no sink in the model's main runs, so any that stays shuts the face, and limits the growth by assumption. A lack of deposition by the precursor alone, or a window's upper end, is therefore no sign that it's stable. In the other limit, if its carbon can also become graphite with no barrier, which may be too easy, the precursor alone first goes on depositing at 375 °C in rev-vdW-DF2. Only bare C atoms and chains become graphite, so any other fragments can jam the face, and delay that by over 100 K.", "rev-vdW-DF2": 648.0, "r²SCAN+rVV10": 573.0, "optB88-vdW": 648.0}, {"member": "H2O", "note": "None up to 923 K in RPBE. With shared crowding, 898 K. The cycles already deposit from 623 K in rev-vdW-DF2 (solid C), 623 K in r²SCAN+rVV10 (solid C) and 598 K in optB88-vdW (solid C), and only the favouring of that solid keeps this from counting. How much of it would form wasn't calculated. At 400 °C rev-vdW-DF2 favours solid C after Rh(MeCp)(chd), by 0.81 eV an atom. The model keeps such atoms on top, for another dose to remove, so a real film may be less pure, or that solid. The precursor's carbon has no sink in the model's main runs, so any that stays shuts the face, and limits the growth by assumption. A lack of deposition by the precursor alone, or a window's upper end, is therefore no sign that it's stable. In the other limit, if its carbon can also become graphite with no barrier, which may be too easy, the precursor alone first goes on depositing at 375 °C in rev-vdW-DF2. Only bare C atoms and chains become graphite, so any other fragments can jam the face, and delay that by over 100 K.", "rev-vdW-DF2": 648.0, "r²SCAN+rVV10": 648.0, "optB88-vdW": 648.0}, {"member": "H2O2", "note": "None up to 923 K in RPBE. With shared crowding, 723 K. The cycles already deposit from 423 K in rev-vdW-DF2 (solid C), 523 K in r²SCAN+rVV10 (solid C) and 448 K in optB88-vdW (solid C), and only the favouring of that solid keeps this from counting. How much of it would form wasn't calculated. At 325 °C rev-vdW-DF2 favours solid C after Rh(MeCp)(chd), by 0.77 eV an atom; and RhO2 after H2O2, by 0.10 eV an atom. The model keeps such atoms on top, for another dose to remove, so a real film may be less pure, or that solid. The precursor's carbon has no sink in the model's main runs, so any that stays shuts the face, and limits the growth by assumption. A lack of deposition by the precursor alone, or a window's upper end, is therefore no sign that it's stable. In the other limit, if its carbon can also become graphite with no barrier, which may be too easy, the precursor alone first goes on depositing at 375 °C in rev-vdW-DF2. Only bare C atoms and chains become graphite, so any other fragments can jam the face, and delay that by over 100 K. At 150 °C in rev-vdW-DF2; 225 °C in r²SCAN+rVV10 the cycles don't settle, but swing, and their mean is given. Such swings need the model's uniform layer, and may not be real.", "rev-vdW-DF2": 498.0, "r²SCAN+rVV10": 548.0, "optB88-vdW": 498.0}, {"member": "HCHO", "note": "None up to 923 K in rev-vdW-DF2, r²SCAN+rVV10, optB88-vdW and RPBE. The cycles already deposit from 748 K in rev-vdW-DF2 (solid C), 898 K in r²SCAN+rVV10 (solid C) and 673 K in optB88-vdW (solid C), and only the favouring of that solid keeps this from counting. How much of it would form wasn't calculated. The precursor's carbon has no sink in the model's main runs, so any that stays shuts the face, and limits the growth by assumption. A lack of deposition by the precursor alone, or a window's upper end, is therefore no sign that it's stable. In the other limit, if its carbon can also become graphite with no barrier, which may be too easy, the precursor alone first goes on depositing at 375 °C in rev-vdW-DF2. Only bare C atoms and chains become graphite, so any other fragments can jam the face, and delay that by over 100 K."}, {"member": "HCOOH", "note": "None up to 923 K in RPBE. The cycles already deposit from 698 K in rev-vdW-DF2 (solid C), 723 K in r²SCAN+rVV10 (solid C) and 648 K in optB88-vdW (solid C), and only the favouring of that solid keeps this from counting. How much of it would form wasn't calculated. The precursor's carbon has no sink in the model's main runs, so any that stays shuts the face, and limits the growth by assumption. A lack of deposition by the precursor alone, or a window's upper end, is therefore no sign that it's stable. In the other limit, if its carbon can also become graphite with no barrier, which may be too easy, the precursor alone first goes on depositing at 375 °C in rev-vdW-DF2. Only bare C atoms and chains become graphite, so any other fragments can jam the face, and delay that by over 100 K.", "rev-vdW-DF2": 723.0, "r²SCAN+rVV10": 798.0, "optB88-vdW": 698.0}, {"member": "HI and then H2", "note": "None up to 923 K in RPBE. With shared crowding, 673 K. The cycles already deposit from 573 K in rev-vdW-DF2 (solid C) and 598 K in optB88-vdW (solid C), and only the favouring of that solid keeps this from counting. How much of it would form wasn't calculated. At 400 °C rev-vdW-DF2 favours solid C after Rh(MeCp)(chd), by 1.04 eV an atom; and C after HI, by 0.61 eV an atom. The model keeps such atoms on top, for another dose to remove, so a real film may be less pure, or that solid. The precursor's carbon has no sink in the model's main runs, so any that stays shuts the face, and limits the growth by assumption. A lack of deposition by the precursor alone, or a window's upper end, is therefore no sign that it's stable. In the other limit, if its carbon can also become graphite with no barrier, which may be too easy, the precursor alone first goes on depositing at 375 °C in rev-vdW-DF2. Only bare C atoms and chains become graphite, so any other fragments can jam the face, and delay that by over 100 K.", "rev-vdW-DF2": 648.0, "r²SCAN+rVV10": 598.0, "optB88-vdW": 648.0}, {"member": "N2H4", "note": "None up to 923 K in RPBE. With shared crowding, 798 K. The cycles already deposit from 598 K in optB88-vdW (solid C), and only the favouring of that solid keeps this from counting. How much of it would form wasn't calculated. At 375 °C rev-vdW-DF2 favours solid C after Rh(MeCp)(chd), by 0.92 eV an atom. The model keeps such atoms on top, for another dose to remove, so a real film may be less pure, or that solid. The precursor's carbon has no sink in the model's main runs, so any that stays shuts the face, and limits the growth by assumption. A lack of deposition by the precursor alone, or a window's upper end, is therefore no sign that it's stable. In the other limit, if its carbon can also become graphite with no barrier, which may be too easy, the precursor alone first goes on depositing at 375 °C in rev-vdW-DF2. Only bare C atoms and chains become graphite, so any other fragments can jam the face, and delay that by over 100 K.", "rev-vdW-DF2": 598.0, "r²SCAN+rVV10": 623.0, "optB88-vdW": 623.0}, {"member": "N2O", "note": "None up to 923 K in RPBE. With shared crowding, 698 K. The cycles already deposit from 473 K in rev-vdW-DF2 (solid C), 523 K in r²SCAN+rVV10 (solid C) and 473 K in optB88-vdW (solid C), and only the favouring of that solid keeps this from counting. How much of it would form wasn't calculated. At 350 °C rev-vdW-DF2 favours solid C after Rh(MeCp)(chd), by 0.75 eV an atom; and RhO2 after N2O, by 0.07 eV an atom. The model keeps such atoms on top, for another dose to remove, so a real film may be less pure, or that solid. The precursor's carbon has no sink in the model's main runs, so any that stays shuts the face, and limits the growth by assumption. A lack of deposition by the precursor alone, or a window's upper end, is therefore no sign that it's stable. In the other limit, if its carbon can also become graphite with no barrier, which may be too easy, the precursor alone first goes on depositing at 375 °C in rev-vdW-DF2. Only bare C atoms and chains become graphite, so any other fragments can jam the face, and delay that by over 100 K. At 200 °C in rev-vdW-DF2; 250 °C in r²SCAN+rVV10 the cycles don't settle, but swing, and their mean is given. Such swings need the model's uniform layer, and may not be real.", "rev-vdW-DF2": 548.0, "r²SCAN+rVV10": 598.0, "optB88-vdW": 523.0}, {"member": "NH3", "note": "None up to 923 K in RPBE. With shared crowding, none. The cycles already deposit from 623 K in optB88-vdW (solid C), and only the favouring of that solid keeps this from counting. How much of it would form wasn't calculated. At 400 °C rev-vdW-DF2 favours solid C after Rh(MeCp)(chd), by 0.83 eV an atom. The model keeps such atoms on top, for another dose to remove, so a real film may be less pure, or that solid. The precursor's carbon has no sink in the model's main runs, so any that stays shuts the face, and limits the growth by assumption. A lack of deposition by the precursor alone, or a window's upper end, is therefore no sign that it's stable. In the other limit, if its carbon can also become graphite with no barrier, which may be too easy, the precursor alone first goes on depositing at 375 °C in rev-vdW-DF2. Only bare C atoms and chains become graphite, so any other fragments can jam the face, and delay that by over 100 K.", "rev-vdW-DF2": 648.0, "r²SCAN+rVV10": 673.0, "optB88-vdW": 648.0}, {"member": "NH3 and then H2", "note": "None up to 923 K in RPBE. With shared crowding, 673 K. The cycles already deposit from 598 K in rev-vdW-DF2 (solid C) and 598 K in optB88-vdW (solid C), and only the favouring of that solid keeps this from counting. How much of it would form wasn't calculated. At 400 °C rev-vdW-DF2 favours solid C after Rh(MeCp)(chd), by 1.04 eV an atom. The model keeps such atoms on top, for another dose to remove, so a real film may be less pure, or that solid. The precursor's carbon has no sink in the model's main runs, so any that stays shuts the face, and limits the growth by assumption. A lack of deposition by the precursor alone, or a window's upper end, is therefore no sign that it's stable. In the other limit, if its carbon can also become graphite with no barrier, which may be too easy, the precursor alone first goes on depositing at 375 °C in rev-vdW-DF2. Only bare C atoms and chains become graphite, so any other fragments can jam the face, and delay that by over 100 K.", "rev-vdW-DF2": 648.0, "r²SCAN+rVV10": 598.0, "optB88-vdW": 648.0}, {"member": "O2", "note": "None up to 923 K in RPBE. With shared crowding, 673 K. The cycles already deposit from 448 K in r²SCAN+rVV10 (solid C) and 448 K in optB88-vdW (solid C), and only the favouring of that solid keeps this from counting. How much of it would form wasn't calculated. At 275 °C rev-vdW-DF2 favours solid C after Rh(MeCp)(chd), by 0.88 eV an atom; and RhO2 after O2, by 0.39 eV an atom. The model keeps such atoms on top, for another dose to remove, so a real film may be less pure, or that solid. Its outcome depends on steps whose tops weren't found. The precursor's carbon has no sink in the model's main runs, so any that stays shuts the face, and limits the growth by assumption. A lack of deposition by the precursor alone, or a window's upper end, is therefore no sign that it's stable. In the other limit, if its carbon can also become graphite with no barrier, which may be too easy, the precursor alone first goes on depositing at 375 °C in rev-vdW-DF2. Only bare C atoms and chains become graphite, so any other fragments can jam the face, and delay that by over 100 K. RhO2 leaves as fast as its vapour pressure in the model allows at 350 to 400 °C in RPBE. That rate is an upper bound, and the pressure can be several powers of ten off, so any etching, onset or end of growth there is unsure. Up to 400 °C the film is etched as RhO2 in only some functionals (375 to 400 °C in RPBE), so that may be their error. At 375 °C that gas's vapour pressure is about 1e-17 Pa in rev-vdW-DF2, 1e-23 Pa in r²SCAN+rVV10, 1e-18 Pa in optB88-vdW and 1e-5 Pa in RPBE.", "rev-vdW-DF2": 423.0, "r²SCAN+rVV10": 498.0, "optB88-vdW": 473.0}, {"member": "O2 and then CH3OH", "note": "None up to 923 K in RPBE. With shared crowding, 673 K. The cycles already deposit from 373 K in rev-vdW-DF2 (solid C) and 423 K in r²SCAN+rVV10 (solid C), and only the favouring of that solid keeps this from counting. How much of it would form wasn't calculated. At 275 °C rev-vdW-DF2 favours solid C after Rh(MeCp)(chd), by 0.98 eV an atom; and RhO2 after O2, by 0.39 eV an atom; and C after CH3OH, by 0.21 eV an atom. The model keeps such atoms on top, for another dose to remove, so a real film may be less pure, or that solid. The precursor's carbon has no sink in the model's main runs, so any that stays shuts the face, and limits the growth by assumption. A lack of deposition by the precursor alone, or a window's upper end, is therefore no sign that it's stable. In the other limit, if its carbon can also become graphite with no barrier, which may be too easy, the precursor alone first goes on depositing at 375 °C in rev-vdW-DF2. Only bare C atoms and chains become graphite, so any other fragments can jam the face, and delay that by over 100 K. RhO2 leaves as fast as its vapour pressure in the model allows at 350 to 400 °C in RPBE. That rate is an upper bound, and the pressure can be several powers of ten off, so any etching, onset or end of growth there is unsure. Up to 400 °C the film is etched as RhO2 in only some functionals (375 to 400 °C in RPBE), so that may be their error. At 375 °C that gas's vapour pressure is about 1e-17 Pa in rev-vdW-DF2, 1e-23 Pa in r²SCAN+rVV10, 1e-18 Pa in optB88-vdW and 1e-5 Pa in RPBE.", "rev-vdW-DF2": 423.0, "r²SCAN+rVV10": 498.0, "optB88-vdW": 423.0}, {"member": "O2 and then H2", "note": "None up to 923 K in RPBE. With shared crowding, 548 K. At 250 °C rev-vdW-DF2 favours solid C after Rh(MeCp)(chd), by 0.98 eV an atom; and RhO2 after O2, by 0.38 eV an atom. The model keeps such atoms on top, for another dose to remove, so a real film may be less pure, or that solid. The precursor's carbon has no sink in the model's main runs, so any that stays shuts the face, and limits the growth by assumption. A lack of deposition by the precursor alone, or a window's upper end, is therefore no sign that it's stable. In the other limit, if its carbon can also become graphite with no barrier, which may be too easy, the precursor alone first goes on depositing at 375 °C in rev-vdW-DF2. Only bare C atoms and chains become graphite, so any other fragments can jam the face, and delay that by over 100 K. RhO2 leaves as fast as its vapour pressure in the model allows at 350 to 400 °C in RPBE. That rate is an upper bound, and the pressure can be several powers of ten off, so any etching, onset or end of growth there is unsure. At 150 °C in r²SCAN+rVV10 the cycles don't settle, but swing, and their mean is given. Such swings need the model's uniform layer, and may not be real. Up to 400 °C the film is etched as RhO2 in only some functionals (375 to 400 °C in RPBE), so that may be their error. At 375 °C that gas's vapour pressure is about 1e-17 Pa in rev-vdW-DF2, 1e-23 Pa in r²SCAN+rVV10, 1e-18 Pa in optB88-vdW and 1e-5 Pa in RPBE.", "rev-vdW-DF2": 373.0, "r²SCAN+rVV10": 423.0, "optB88-vdW": 373.0}, {"member": "O2 and then NH3", "note": "None up to 923 K in RPBE. With shared crowding, 623 K. The cycles already deposit from 448 K in r²SCAN+rVV10 (solid C) and 448 K in optB88-vdW (solid C), and only the favouring of that solid keeps this from counting. How much of it would form wasn't calculated. At 275 °C rev-vdW-DF2 favours solid C after Rh(MeCp)(chd), by 0.88 eV an atom; and RhO2 after O2, by 0.39 eV an atom; and RhO2 after NH3, by 0.39 eV an atom. The model keeps such atoms on top, for another dose to remove, so a real film may be less pure, or that solid. Its outcome depends on steps whose tops weren't found. The precursor's carbon has no sink in the model's main runs, so any that stays shuts the face, and limits the growth by assumption. A lack of deposition by the precursor alone, or a window's upper end, is therefore no sign that it's stable. In the other limit, if its carbon can also become graphite with no barrier, which may be too easy, the precursor alone first goes on depositing at 375 °C in rev-vdW-DF2. Only bare C atoms and chains become graphite, so any other fragments can jam the face, and delay that by over 100 K. RhO2 leaves as fast as its vapour pressure in the model allows at 350 to 400 °C in RPBE. That rate is an upper bound, and the pressure can be several powers of ten off, so any etching, onset or end of growth there is unsure. Up to 400 °C the film is etched as RhO2 in only some functionals (375 to 400 °C in RPBE), so that may be their error. At 375 °C that gas's vapour pressure is about 1e-17 Pa in rev-vdW-DF2, 1e-23 Pa in r²SCAN+rVV10, 1e-18 Pa in optB88-vdW and 1e-5 Pa in RPBE.", "rev-vdW-DF2": 423.0, "r²SCAN+rVV10": 498.0, "optB88-vdW": 473.0}, {"member": "O3", "note": "None up to 923 K in RPBE. With shared crowding, 773 K. The cycles already deposit from 473 K in r²SCAN+rVV10 (solid Rh2O3) and 448 K in optB88-vdW (solid RhO2), and only the favouring of that solid keeps this from counting. How much of it would form wasn't calculated. At 300 °C rev-vdW-DF2 favours solid C after Rh(MeCp)(chd), by 0.78 eV an atom; and RhO2 after O3, by 1.18 eV an atom. The model keeps such atoms on top, for another dose to remove, so a real film may be less pure, or that solid. The precursor's carbon has no sink in the model's main runs, so any that stays shuts the face, and limits the growth by assumption. A lack of deposition by the precursor alone, or a window's upper end, is therefore no sign that it's stable. In the other limit, if its carbon can also become graphite with no barrier, which may be too easy, the precursor alone first goes on depositing at 375 °C in rev-vdW-DF2. Only bare C atoms and chains become graphite, so any other fragments can jam the face, and delay that by over 100 K. RhO2 leaves as fast as its vapour pressure in the model allows at 350 °C in RPBE. That rate is an upper bound, and the pressure can be several powers of ten off, so any etching, onset or end of growth there is unsure. At 175 °C in optB88-vdW the cycles don't settle, but swing, and their mean is given. Such swings need the model's uniform layer, and may not be real.", "rev-vdW-DF2": 448.0, "r²SCAN+rVV10": 498.0, "optB88-vdW": 473.0}, {"member": "O3 and then H2", "note": "None up to 923 K in RPBE. With shared crowding, 498 K. At 250 °C rev-vdW-DF2 favours solid C after Rh(MeCp)(chd), by 0.98 eV an atom; and RhO2 after O3, by 1.24 eV an atom. The model keeps such atoms on top, for another dose to remove, so a real film may be less pure, or that solid. The precursor's carbon has no sink in the model's main runs, so any that stays shuts the face, and limits the growth by assumption. A lack of deposition by the precursor alone, or a window's upper end, is therefore no sign that it's stable. In the other limit, if its carbon can also become graphite with no barrier, which may be too easy, the precursor alone first goes on depositing at 375 °C in rev-vdW-DF2. Only bare C atoms and chains become graphite, so any other fragments can jam the face, and delay that by over 100 K.", "rev-vdW-DF2": 373.0, "r²SCAN+rVV10": 398.0, "optB88-vdW": 373.0}, {"member": "chd", "note": "None up to 923 K in rev-vdW-DF2, r²SCAN+rVV10, optB88-vdW and RPBE. The cycles already deposit from 873 K in optB88-vdW (solid C), and only the favouring of that solid keeps this from counting. How much of it would form wasn't calculated. The precursor's carbon has no sink in the model's main runs, so any that stays shuts the face, and limits the growth by assumption. A lack of deposition by the precursor alone, or a window's upper end, is therefore no sign that it's stable. In the other limit, if its carbon can also become graphite with no barrier, which may be too easy, the precursor alone first goes on depositing at 375 °C in rev-vdW-DF2. Only bare C atoms and chains become graphite, so any other fragments can jam the face, and delay that by over 100 K."}], "agreement": {"margin": 25.0, "all methods": {"on_each_member's_sign": {"agree": 16, "disagree": 0}, "on_each_pair's_order": {"agree": 82, "disagree": 1, "too_close_to_tell": 37}}, "r²SCAN+rVV10 against rev-vdW-DF2": {"on_each_member's_sign": {"agree": 16, "disagree": 0}, "on_each_pair's_order": {"agree": 87, "disagree": 1, "too_close_to_tell": 32}, "mean_difference": 21.9, "mean_absolute_difference_as_percent_of_the_mean_size": 9.2, "mean_absolute_difference_in_changes_between_members_as_percent_of_their_mean_size": 42.4}, "optB88-vdW against rev-vdW-DF2": {"on_each_member's_sign": {"agree": 16, "disagree": 0}, "on_each_pair's_order": {"agree": 88, "disagree": 0, "too_close_to_tell": 32}, "mean_difference": 6.25, "mean_absolute_difference_as_percent_of_the_mean_size": 2.3, "mean_absolute_difference_in_changes_between_members_as_percent_of_their_mean_size": 15.9}}}, {"quantity": "the width of the film's window of self-limited growth up to 400 °C, in K (25 for each temperature in it)", "methods_and_checks": ["Our own mean-field simulations of thermal ALD on one face of the film, every 25 °C from 50 to 650 °C, with rate constants from plane-wave DFT: rev-vdW-DF2's structures and vibrations, and each functional's single points. Doses are 10 Pa of the precursor for 2 s and 100 Pa of each co-reactant for 10 s. optB88-vdW is close kin to rev-vdW-DF2, and RPBE has no dispersion, which can give a molecule a false barrier to landing. The model has only the film's own surface and buries free carbon only where a quantity says so, so it can miss the decomposition that ends a real window. It assumes that by-products never return, so that an uphill cycle can run, that a dose of Si or B limits itself, and that just one layer of a compound film can react in a cycle, and mixes freely. It also assumes that H and a co-reactant's own species don't crowd the precursor's, though in DFT's layers they do. Many windows rest on that, so a note gives rev-vdW-DF2's value with shared crowding where it differs. Each cycle has its own list of steps, whose choice can change a carbon-bearing precursor's growth hundreds of times, and decide whether there is any. A full layer can jam, since a step's products need their whole size in it, which can give a false lack of growth. Growth can be very sensitive to those sizes: making one residue 7% smaller cut one cycle's a hundredfold, and giving fragments that differ only in H their own sizes, in place of one, moved some onsets by over 200 K, in several functionals alike. Growth counts as the film's where it's near its composition, the precursor doesn't go on depositing with its residues, and no one foreign solid stays favoured, with over one atom a nm² of its foreign elements on the face, through all the doses (in unlimited growth, the precursor's) of the last cycle, or of most of the last ones where they swing. One usually is after some dose, so a real film may be impure. Growth doesn't count as self-limited where a longer dose of the precursor, or of a co-reactant with Al or Zn, was found to raise the deposit steeply, to several layers. All four functionals put every checked deposition from a halide, a carbonyl or RuO4 too far uphill, by about half of its enthalpy's mean size, so a lack of growth, or etching, may be false even where they agree. This model missed our pass mark against published processes (70% of each outcome right, and temperatures within 50 K, better than guessing their median and 75% in order). So did an earlier version, whose cases guided its changes. It ran at its own doses, on flat faces, and is fitted to no case, but wasn't built blind to any. Growth counted, self-limited or not, at any temperature that the paper tried, unless one foreign solid stayed favoured. The figures are rev-vdW-DF2's. Its new cases are too few for a pass. Of 6 processes that grew the metal, it grew it in 3, but all of those are just old cases with one more dose. In 6 that grew an oxide or a nitride, it grew no metal, but nothing else either. For 7 precursors, its temperatures of decomposition were a mean 219 K from the published ones (42% of the absolute temperature; +162 K with its sign), or 120 K (23%; +40 K) if their carbon can become graphite, against 85 K for guessing their median. Many of the published ones are only upper bounds, and one is disputed. On the old cases, which are no test of the changes, it grew the metal in 19 of the 24 that did (RPBE in 4, and rev-vdW-DF2 in 2 if every adsorbate crowds every other), and wrongly in 3 of the 11 that didn't. It was off by 78 K (16%; +58 K) in 18 lowest reported temperatures of growth, against 47 K for guessing, and by 267 K (50%; +255 K) in 8 of decomposition, or 126 K (24%; +37 K) with graphite, against 86 K. Temperatures outside 50 to 650 °C count as those ends, and without graphite 9 of the 15 precursors didn't decompose below 650 °C. Most of the processes that grew the metal burn the ligands of Ru, Rh or Ir, and none confirms the model's growth from a chloride, or of a silicide or an aluminide. The model also missed our pass mark on published processes for Co, Cu, Ni, Pt, W and four nitrides, with no silicide or aluminide among them. They were listed beforehand, but the model was then changed after runs on closely related cycles, and a few weren't calculated. In rev-vdW-DF2 it grew the metal in 13 of 15 that did (7 if every adsorbate crowds every other, and 4 in RPBE), though two of those were only a Cu precursor's own decomposition. The count stayed at 13 until more of nitrogen's steps were added, which made it 14, but that came after these results had been seen, so the gain is no test. It grew the metal in just 2 of 12 more that had been set aside as poorer tests. It grew a conducting nitride in 2 of 10 that did, and only from 450 °C. Of 28 that gave an oxide, another nitride or nothing, it wrongly grew the conductor in 11 (4 with that crowding), and nothing in 14. With O₂ or O₃ as the only co-reactant, all 12 processes of Co, Cu, Ni and W really gave oxides, but it gave the metal in 7. It was off by a mean 122 K (23% of the absolute temperature; +89 K with its sign) in 11 lowest reported temperatures of growth, most of all on the nitrides, against 79 K for guessing their median. In 11 temperatures of decomposition, many only bounds and none on Cu or Ni, it was off by 264 K (51%; +264 K), or 135 K (26%; +84 K) with graphite, against 66 K. Those figures count as 650 °C the 2 that didn't grow below that, and the 7 that didn't decompose (1 with graphite)."], "members": [{"member": "(CH3)2NNH2", "note": "The precursor's carbon has no sink in the model's main runs, so any that stays shuts the face, and limits the growth by assumption. A lack of deposition by the precursor alone, or a window's upper end, is therefore no sign that it's stable. In the other limit, if its carbon can also become graphite with no barrier, which may be too easy, the precursor alone first goes on depositing at 375 °C in rev-vdW-DF2. Only bare C atoms and chains become graphite, so any other fragments can jam the face, and delay that by over 100 K.", "rev-vdW-DF2": 0.0, "r²SCAN+rVV10": 0.0, "optB88-vdW": 0.0, "RPBE": 0.0}, {"member": "(CH3)3CNH2", "note": "The precursor's carbon has no sink in the model's main runs, so any that stays shuts the face, and limits the growth by assumption. A lack of deposition by the precursor alone, or a window's upper end, is therefore no sign that it's stable. In the other limit, if its carbon can also become graphite with no barrier, which may be too easy, the precursor alone first goes on depositing at 375 °C in rev-vdW-DF2. Only bare C atoms and chains become graphite, so any other fragments can jam the face, and delay that by over 100 K.", "rev-vdW-DF2": 0.0, "r²SCAN+rVV10": 0.0, "optB88-vdW": 0.0, "RPBE": 0.0}, {"member": "CH3CH(CH3)OH", "note": "The precursor's carbon has no sink in the model's main runs, so any that stays shuts the face, and limits the growth by assumption. A lack of deposition by the precursor alone, or a window's upper end, is therefore no sign that it's stable. In the other limit, if its carbon can also become graphite with no barrier, which may be too easy, the precursor alone first goes on depositing at 375 °C in rev-vdW-DF2. Only bare C atoms and chains become graphite, so any other fragments can jam the face, and delay that by over 100 K.", "rev-vdW-DF2": 0.0, "r²SCAN+rVV10": 0.0, "optB88-vdW": 0.0, "RPBE": 0.0}, {"member": "CH3CH2I and then H2", "note": "With shared crowding, 25 K. The precursor's own deposition leaves 0 K of rev-vdW-DF2's window if its carbon can also become graphite with no barrier. At 400 °C rev-vdW-DF2 favours solid C after Rh(MeCp)(chd), by 1.04 eV an atom; and C after CH3CH2I, by 0.95 eV an atom. The model keeps such atoms on top, for another dose to remove, so a real film may be less pure, or that solid. The precursor's carbon has no sink in the model's main runs, so any that stays shuts the face, and limits the growth by assumption. A lack of deposition by the precursor alone, or a window's upper end, is therefore no sign that it's stable. In the other limit, if its carbon can also become graphite with no barrier, which may be too easy, the precursor alone first goes on depositing at 375 °C in rev-vdW-DF2. Only bare C atoms and chains become graphite, so any other fragments can jam the face, and delay that by over 100 K.", "rev-vdW-DF2": 50.0, "r²SCAN+rVV10": 100.0, "optB88-vdW": 50.0, "RPBE": 0.0}, {"member": "CH3CH2OH", "note": "The precursor's carbon has no sink in the model's main runs, so any that stays shuts the face, and limits the growth by assumption. A lack of deposition by the precursor alone, or a window's upper end, is therefore no sign that it's stable. In the other limit, if its carbon can also become graphite with no barrier, which may be too easy, the precursor alone first goes on depositing at 375 °C in rev-vdW-DF2. Only bare C atoms and chains become graphite, so any other fragments can jam the face, and delay that by over 100 K.", "rev-vdW-DF2": 0.0, "r²SCAN+rVV10": 0.0, "optB88-vdW": 0.0, "RPBE": 0.0}, {"member": "CH3OH", "note": "The precursor's carbon has no sink in the model's main runs, so any that stays shuts the face, and limits the growth by assumption. A lack of deposition by the precursor alone, or a window's upper end, is therefore no sign that it's stable. In the other limit, if its carbon can also become graphite with no barrier, which may be too easy, the precursor alone first goes on depositing at 375 °C in rev-vdW-DF2. Only bare C atoms and chains become graphite, so any other fragments can jam the face, and delay that by over 100 K.", "rev-vdW-DF2": 0.0, "r²SCAN+rVV10": 0.0, "optB88-vdW": 0.0, "RPBE": 0.0}, {"member": "H2", "note": "With shared crowding, 25 K. The precursor's own deposition leaves 0 K of rev-vdW-DF2's window if its carbon can also become graphite with no barrier. At 400 °C rev-vdW-DF2 favours solid C after Rh(MeCp)(chd), by 1.04 eV an atom. The model keeps such atoms on top, for another dose to remove, so a real film may be less pure, or that solid. The precursor's carbon has no sink in the model's main runs, so any that stays shuts the face, and limits the growth by assumption. A lack of deposition by the precursor alone, or a window's upper end, is therefore no sign that it's stable. In the other limit, if its carbon can also become graphite with no barrier, which may be too easy, the precursor alone first goes on depositing at 375 °C in rev-vdW-DF2. Only bare C atoms and chains become graphite, so any other fragments can jam the face, and delay that by over 100 K.", "rev-vdW-DF2": 50.0, "r²SCAN+rVV10": 125.0, "optB88-vdW": 50.0, "RPBE": 0.0}, {"member": "H2O", "note": "With shared crowding, 0 K. The precursor's own deposition leaves 0 K of rev-vdW-DF2's window if its carbon can also become graphite with no barrier. At 400 °C rev-vdW-DF2 favours solid C after Rh(MeCp)(chd), by 0.81 eV an atom. The model keeps such atoms on top, for another dose to remove, so a real film may be less pure, or that solid. The precursor's carbon has no sink in the model's main runs, so any that stays shuts the face, and limits the growth by assumption. A lack of deposition by the precursor alone, or a window's upper end, is therefore no sign that it's stable. In the other limit, if its carbon can also become graphite with no barrier, which may be too easy, the precursor alone first goes on depositing at 375 °C in rev-vdW-DF2. Only bare C atoms and chains become graphite, so any other fragments can jam the face, and delay that by over 100 K.", "rev-vdW-DF2": 50.0, "r²SCAN+rVV10": 50.0, "optB88-vdW": 50.0, "RPBE": 0.0}, {"member": "H2O2", "note": "With shared crowding, 0 K. The precursor's own deposition leaves 150 K of rev-vdW-DF2's window if its carbon can also become graphite with no barrier. At 325 °C rev-vdW-DF2 favours solid C after Rh(MeCp)(chd), by 0.77 eV an atom; and RhO2 after H2O2, by 0.10 eV an atom. The model keeps such atoms on top, for another dose to remove, so a real film may be less pure, or that solid. The precursor's carbon has no sink in the model's main runs, so any that stays shuts the face, and limits the growth by assumption. A lack of deposition by the precursor alone, or a window's upper end, is therefore no sign that it's stable. In the other limit, if its carbon can also become graphite with no barrier, which may be too easy, the precursor alone first goes on depositing at 375 °C in rev-vdW-DF2. Only bare C atoms and chains become graphite, so any other fragments can jam the face, and delay that by over 100 K. At 150 °C in rev-vdW-DF2; 225 °C in r²SCAN+rVV10 the cycles don't settle, but swing, and their mean is given. Such swings need the model's uniform layer, and may not be real.", "rev-vdW-DF2": 200.0, "r²SCAN+rVV10": 150.0, "optB88-vdW": 200.0, "RPBE": 0.0}, {"member": "HCHO", "note": "The precursor's carbon has no sink in the model's main runs, so any that stays shuts the face, and limits the growth by assumption. A lack of deposition by the precursor alone, or a window's upper end, is therefore no sign that it's stable. In the other limit, if its carbon can also become graphite with no barrier, which may be too easy, the precursor alone first goes on depositing at 375 °C in rev-vdW-DF2. Only bare C atoms and chains become graphite, so any other fragments can jam the face, and delay that by over 100 K.", "rev-vdW-DF2": 0.0, "r²SCAN+rVV10": 0.0, "optB88-vdW": 0.0, "RPBE": 0.0}, {"member": "HCOOH", "note": "The precursor's carbon has no sink in the model's main runs, so any that stays shuts the face, and limits the growth by assumption. A lack of deposition by the precursor alone, or a window's upper end, is therefore no sign that it's stable. In the other limit, if its carbon can also become graphite with no barrier, which may be too easy, the precursor alone first goes on depositing at 375 °C in rev-vdW-DF2. Only bare C atoms and chains become graphite, so any other fragments can jam the face, and delay that by over 100 K.", "rev-vdW-DF2": 0.0, "r²SCAN+rVV10": 0.0, "optB88-vdW": 0.0, "RPBE": 0.0}, {"member": "HI and then H2", "note": "With shared crowding, 25 K. The precursor's own deposition leaves 0 K of rev-vdW-DF2's window if its carbon can also become graphite with no barrier. At 400 °C rev-vdW-DF2 favours solid C after Rh(MeCp)(chd), by 1.04 eV an atom; and C after HI, by 0.61 eV an atom. The model keeps such atoms on top, for another dose to remove, so a real film may be less pure, or that solid. The precursor's carbon has no sink in the model's main runs, so any that stays shuts the face, and limits the growth by assumption. A lack of deposition by the precursor alone, or a window's upper end, is therefore no sign that it's stable. In the other limit, if its carbon can also become graphite with no barrier, which may be too easy, the precursor alone first goes on depositing at 375 °C in rev-vdW-DF2. Only bare C atoms and chains become graphite, so any other fragments can jam the face, and delay that by over 100 K.", "rev-vdW-DF2": 50.0, "r²SCAN+rVV10": 100.0, "optB88-vdW": 50.0, "RPBE": 0.0}, {"member": "N2H4", "note": "With shared crowding, 0 K. The precursor's own deposition leaves 50 K of rev-vdW-DF2's window if its carbon can also become graphite with no barrier. At 375 °C rev-vdW-DF2 favours solid C after Rh(MeCp)(chd), by 0.92 eV an atom. The model keeps such atoms on top, for another dose to remove, so a real film may be less pure, or that solid. The precursor's carbon has no sink in the model's main runs, so any that stays shuts the face, and limits the growth by assumption. A lack of deposition by the precursor alone, or a window's upper end, is therefore no sign that it's stable. In the other limit, if its carbon can also become graphite with no barrier, which may be too easy, the precursor alone first goes on depositing at 375 °C in rev-vdW-DF2. Only bare C atoms and chains become graphite, so any other fragments can jam the face, and delay that by over 100 K.", "rev-vdW-DF2": 100.0, "r²SCAN+rVV10": 75.0, "optB88-vdW": 75.0, "RPBE": 0.0}, {"member": "N2O", "note": "With shared crowding, 0 K. The precursor's own deposition leaves 100 K of rev-vdW-DF2's window if its carbon can also become graphite with no barrier. At 350 °C rev-vdW-DF2 favours solid C after Rh(MeCp)(chd), by 0.75 eV an atom; and RhO2 after N2O, by 0.07 eV an atom. The model keeps such atoms on top, for another dose to remove, so a real film may be less pure, or that solid. The precursor's carbon has no sink in the model's main runs, so any that stays shuts the face, and limits the growth by assumption. A lack of deposition by the precursor alone, or a window's upper end, is therefore no sign that it's stable. In the other limit, if its carbon can also become graphite with no barrier, which may be too easy, the precursor alone first goes on depositing at 375 °C in rev-vdW-DF2. Only bare C atoms and chains become graphite, so any other fragments can jam the face, and delay that by over 100 K. At 200 °C in rev-vdW-DF2; 250 °C in r²SCAN+rVV10 the cycles don't settle, but swing, and their mean is given. Such swings need the model's uniform layer, and may not be real.", "rev-vdW-DF2": 150.0, "r²SCAN+rVV10": 100.0, "optB88-vdW": 175.0, "RPBE": 0.0}, {"member": "NH3", "note": "With shared crowding, 0 K. The precursor's own deposition leaves 0 K of rev-vdW-DF2's window if its carbon can also become graphite with no barrier. At 400 °C rev-vdW-DF2 favours solid C after Rh(MeCp)(chd), by 0.83 eV an atom. The model keeps such atoms on top, for another dose to remove, so a real film may be less pure, or that solid. The precursor's carbon has no sink in the model's main runs, so any that stays shuts the face, and limits the growth by assumption. A lack of deposition by the precursor alone, or a window's upper end, is therefore no sign that it's stable. In the other limit, if its carbon can also become graphite with no barrier, which may be too easy, the precursor alone first goes on depositing at 375 °C in rev-vdW-DF2. Only bare C atoms and chains become graphite, so any other fragments can jam the face, and delay that by over 100 K.", "rev-vdW-DF2": 50.0, "r²SCAN+rVV10": 25.0, "optB88-vdW": 50.0, "RPBE": 0.0}, {"member": "NH3 and then H2", "note": "With shared crowding, 25 K. The precursor's own deposition leaves 0 K of rev-vdW-DF2's window if its carbon can also become graphite with no barrier. At 400 °C rev-vdW-DF2 favours solid C after Rh(MeCp)(chd), by 1.04 eV an atom. The model keeps such atoms on top, for another dose to remove, so a real film may be less pure, or that solid. The precursor's carbon has no sink in the model's main runs, so any that stays shuts the face, and limits the growth by assumption. A lack of deposition by the precursor alone, or a window's upper end, is therefore no sign that it's stable. In the other limit, if its carbon can also become graphite with no barrier, which may be too easy, the precursor alone first goes on depositing at 375 °C in rev-vdW-DF2. Only bare C atoms and chains become graphite, so any other fragments can jam the face, and delay that by over 100 K.", "rev-vdW-DF2": 50.0, "r²SCAN+rVV10": 100.0, "optB88-vdW": 50.0, "RPBE": 0.0}, {"member": "O2", "note": "With shared crowding, 25 K. The precursor's own deposition leaves 225 K of rev-vdW-DF2's window if its carbon can also become graphite with no barrier. At 275 °C rev-vdW-DF2 favours solid C after Rh(MeCp)(chd), by 0.88 eV an atom; and RhO2 after O2, by 0.39 eV an atom. The model keeps such atoms on top, for another dose to remove, so a real film may be less pure, or that solid. Its outcome depends on steps whose tops weren't found. The precursor's carbon has no sink in the model's main runs, so any that stays shuts the face, and limits the growth by assumption. A lack of deposition by the precursor alone, or a window's upper end, is therefore no sign that it's stable. In the other limit, if its carbon can also become graphite with no barrier, which may be too easy, the precursor alone first goes on depositing at 375 °C in rev-vdW-DF2. Only bare C atoms and chains become graphite, so any other fragments can jam the face, and delay that by over 100 K. RhO2 leaves as fast as its vapour pressure in the model allows at 350 to 400 °C in RPBE. That rate is an upper bound, and the pressure can be several powers of ten off, so any etching, onset or end of growth there is unsure. Up to 400 °C the film is etched as RhO2 in only some functionals (375 to 400 °C in RPBE), so that may be their error. At 375 °C that gas's vapour pressure is about 1e-17 Pa in rev-vdW-DF2, 1e-23 Pa in r²SCAN+rVV10, 1e-18 Pa in optB88-vdW and 1e-5 Pa in RPBE.", "rev-vdW-DF2": 275.0, "r²SCAN+rVV10": 200.0, "optB88-vdW": 225.0, "RPBE": 0.0}, {"member": "O2 and then CH3OH", "note": "With shared crowding, 25 K. The precursor's own deposition leaves 225 K of rev-vdW-DF2's window if its carbon can also become graphite with no barrier. At 275 °C rev-vdW-DF2 favours solid C after Rh(MeCp)(chd), by 0.98 eV an atom; and RhO2 after O2, by 0.39 eV an atom; and C after CH3OH, by 0.21 eV an atom. The model keeps such atoms on top, for another dose to remove, so a real film may be less pure, or that solid. The precursor's carbon has no sink in the model's main runs, so any that stays shuts the face, and limits the growth by assumption. A lack of deposition by the precursor alone, or a window's upper end, is therefore no sign that it's stable. In the other limit, if its carbon can also become graphite with no barrier, which may be too easy, the precursor alone first goes on depositing at 375 °C in rev-vdW-DF2. Only bare C atoms and chains become graphite, so any other fragments can jam the face, and delay that by over 100 K. RhO2 leaves as fast as its vapour pressure in the model allows at 350 to 400 °C in RPBE. That rate is an upper bound, and the pressure can be several powers of ten off, so any etching, onset or end of growth there is unsure. Up to 400 °C the film is etched as RhO2 in only some functionals (375 to 400 °C in RPBE), so that may be their error. At 375 °C that gas's vapour pressure is about 1e-17 Pa in rev-vdW-DF2, 1e-23 Pa in r²SCAN+rVV10, 1e-18 Pa in optB88-vdW and 1e-5 Pa in RPBE.", "rev-vdW-DF2": 275.0, "r²SCAN+rVV10": 200.0, "optB88-vdW": 275.0, "RPBE": 0.0}, {"member": "O2 and then H2", "note": "With shared crowding, 150 K. The precursor's own deposition leaves 275 K of rev-vdW-DF2's window if its carbon can also become graphite with no barrier. At 250 °C rev-vdW-DF2 favours solid C after Rh(MeCp)(chd), by 0.98 eV an atom; and RhO2 after O2, by 0.38 eV an atom. The model keeps such atoms on top, for another dose to remove, so a real film may be less pure, or that solid. The precursor's carbon has no sink in the model's main runs, so any that stays shuts the face, and limits the growth by assumption. A lack of deposition by the precursor alone, or a window's upper end, is therefore no sign that it's stable. In the other limit, if its carbon can also become graphite with no barrier, which may be too easy, the precursor alone first goes on depositing at 375 °C in rev-vdW-DF2. Only bare C atoms and chains become graphite, so any other fragments can jam the face, and delay that by over 100 K. RhO2 leaves as fast as its vapour pressure in the model allows at 350 to 400 °C in RPBE. That rate is an upper bound, and the pressure can be several powers of ten off, so any etching, onset or end of growth there is unsure. At 150 °C in r²SCAN+rVV10 the cycles don't settle, but swing, and their mean is given. Such swings need the model's uniform layer, and may not be real. Up to 400 °C the film is etched as RhO2 in only some functionals (375 to 400 °C in RPBE), so that may be their error. At 375 °C that gas's vapour pressure is about 1e-17 Pa in rev-vdW-DF2, 1e-23 Pa in r²SCAN+rVV10, 1e-18 Pa in optB88-vdW and 1e-5 Pa in RPBE.", "rev-vdW-DF2": 325.0, "r²SCAN+rVV10": 275.0, "optB88-vdW": 325.0, "RPBE": 0.0}, {"member": "O2 and then NH3", "note": "With shared crowding, 75 K. The precursor's own deposition leaves 225 K of rev-vdW-DF2's window if its carbon can also become graphite with no barrier. At 275 °C rev-vdW-DF2 favours solid C after Rh(MeCp)(chd), by 0.88 eV an atom; and RhO2 after O2, by 0.39 eV an atom; and RhO2 after NH3, by 0.39 eV an atom. The model keeps such atoms on top, for another dose to remove, so a real film may be less pure, or that solid. Its outcome depends on steps whose tops weren't found. The precursor's carbon has no sink in the model's main runs, so any that stays shuts the face, and limits the growth by assumption. A lack of deposition by the precursor alone, or a window's upper end, is therefore no sign that it's stable. In the other limit, if its carbon can also become graphite with no barrier, which may be too easy, the precursor alone first goes on depositing at 375 °C in rev-vdW-DF2. Only bare C atoms and chains become graphite, so any other fragments can jam the face, and delay that by over 100 K. RhO2 leaves as fast as its vapour pressure in the model allows at 350 to 400 °C in RPBE. That rate is an upper bound, and the pressure can be several powers of ten off, so any etching, onset or end of growth there is unsure. Up to 400 °C the film is etched as RhO2 in only some functionals (375 to 400 °C in RPBE), so that may be their error. At 375 °C that gas's vapour pressure is about 1e-17 Pa in rev-vdW-DF2, 1e-23 Pa in r²SCAN+rVV10, 1e-18 Pa in optB88-vdW and 1e-5 Pa in RPBE.", "rev-vdW-DF2": 275.0, "r²SCAN+rVV10": 200.0, "optB88-vdW": 225.0, "RPBE": 0.0}, {"member": "O3", "note": "With shared crowding, 0 K. The precursor's own deposition leaves 200 K of rev-vdW-DF2's window if its carbon can also become graphite with no barrier. At 300 °C rev-vdW-DF2 favours solid C after Rh(MeCp)(chd), by 0.78 eV an atom; and RhO2 after O3, by 1.18 eV an atom. The model keeps such atoms on top, for another dose to remove, so a real film may be less pure, or that solid. The precursor's carbon has no sink in the model's main runs, so any that stays shuts the face, and limits the growth by assumption. A lack of deposition by the precursor alone, or a window's upper end, is therefore no sign that it's stable. In the other limit, if its carbon can also become graphite with no barrier, which may be too easy, the precursor alone first goes on depositing at 375 °C in rev-vdW-DF2. Only bare C atoms and chains become graphite, so any other fragments can jam the face, and delay that by over 100 K. RhO2 leaves as fast as its vapour pressure in the model allows at 350 °C in RPBE. That rate is an upper bound, and the pressure can be several powers of ten off, so any etching, onset or end of growth there is unsure. At 175 °C in optB88-vdW the cycles don't settle, but swing, and their mean is given. Such swings need the model's uniform layer, and may not be real.", "rev-vdW-DF2": 250.0, "r²SCAN+rVV10": 200.0, "optB88-vdW": 225.0, "RPBE": 0.0}, {"member": "O3 and then H2", "note": "With shared crowding, 150 K. The precursor's own deposition leaves 275 K of rev-vdW-DF2's window if its carbon can also become graphite with no barrier. At 250 °C rev-vdW-DF2 favours solid C after Rh(MeCp)(chd), by 0.98 eV an atom; and RhO2 after O3, by 1.24 eV an atom. The model keeps such atoms on top, for another dose to remove, so a real film may be less pure, or that solid. The precursor's carbon has no sink in the model's main runs, so any that stays shuts the face, and limits the growth by assumption. A lack of deposition by the precursor alone, or a window's upper end, is therefore no sign that it's stable. In the other limit, if its carbon can also become graphite with no barrier, which may be too easy, the precursor alone first goes on depositing at 375 °C in rev-vdW-DF2. Only bare C atoms and chains become graphite, so any other fragments can jam the face, and delay that by over 100 K.", "rev-vdW-DF2": 325.0, "r²SCAN+rVV10": 300.0, "optB88-vdW": 325.0, "RPBE": 0.0}, {"member": "chd", "note": "The precursor's carbon has no sink in the model's main runs, so any that stays shuts the face, and limits the growth by assumption. A lack of deposition by the precursor alone, or a window's upper end, is therefore no sign that it's stable. In the other limit, if its carbon can also become graphite with no barrier, which may be too easy, the precursor alone first goes on depositing at 375 °C in rev-vdW-DF2. Only bare C atoms and chains become graphite, so any other fragments can jam the face, and delay that by over 100 K.", "rev-vdW-DF2": 0.0, "r²SCAN+rVV10": 0.0, "optB88-vdW": 0.0, "RPBE": 0.0}], "agreement": {"margin": 25.0, "all methods but RPBE": {"on_each_member's_sign": {"agree": 14, "disagree": 0, "too_close_to_tell": 9}, "on_each_pair's_order": {"agree": 179, "disagree": 1, "too_close_to_tell": 73}}, "all methods": {"on_each_member's_sign": {"agree": 0, "disagree": 0, "too_close_to_tell": 23}, "on_each_pair's_order": {"agree": 0, "disagree": 1, "too_close_to_tell": 252}}, "r²SCAN+rVV10 against rev-vdW-DF2": {"on_each_member's_sign": {"agree": 14, "disagree": 0, "too_close_to_tell": 9}, "on_each_pair's_order": {"agree": 184, "disagree": 1, "too_close_to_tell": 68}, "mean_difference": -12.0, "mean_absolute_difference_as_percent_of_the_mean_size": 29.3, "mean_absolute_difference_in_changes_between_members_as_percent_of_their_mean_size": 35.7}, "optB88-vdW against rev-vdW-DF2": {"on_each_member's_sign": {"agree": 15, "disagree": 0, "too_close_to_tell": 8}, "on_each_pair's_order": {"agree": 193, "disagree": 0, "too_close_to_tell": 60}, "mean_difference": -5.43, "mean_absolute_difference_as_percent_of_the_mean_size": 7.1, "mean_absolute_difference_in_changes_between_members_as_percent_of_their_mean_size": 10.5}, "RPBE against rev-vdW-DF2": {"on_each_member's_sign": {"agree": 0, "disagree": 0, "too_close_to_tell": 23}, "on_each_pair's_order": {"agree": 0, "disagree": 0, "too_close_to_tell": 253}, "mean_difference": -108.0, "mean_absolute_difference_as_percent_of_the_mean_size": 100.0, "mean_absolute_difference_in_changes_between_members_as_percent_of_their_mean_size": 100.0}}}]}